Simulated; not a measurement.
{"material": "P-42₁m BaTe₃(001) on P4/nmm Bi₂OS₂(001)", "family": "junctions of semiconductors and insulators", "design": {"substrate": "Bi2OS2", "film": "BaTe3", "fit": 1}, "method": "One abrupt interface between two stoichiometric slabs in vacuum, at 0 K, with the film strained to the substrate. Indices are on the axes of each space group's standard setting. Each crystal was relaxed beforehand in r²SCAN+rVV10 in VASP. The learned potential PET-MAD ranked its faces and endings, and with D3 chose the arrangement, and but for magnetic metals and some other magnets set the film's thinning and inner displacements and each slab's far face, which DFT holds as they are. r²SCAN+rVV10 in our DFT code (PAW, 480 eV, dipole correction) relaxed up to 6 Å on each side of the interface, and the same atoms of each slab alone, for up to three pairs of endings. The values are those of the pair with the highest work of separation less the cost of its two cuts, which is the potential's. Band edges are those of the unstrained bulk crystals in HSE06, plus any spin–orbit shift, lined up by the atoms' potentials in each slab's middle, and followed to the interface along any field there. The spin–orbit shifts of Bi₂OS₂ are HSE06's own, on that build. They're how far the whole zone's edges move, against the mean potential, when the coupling is turned on. The spin–orbit shifts of BaTe₃ are from r²SCAN in VASP.", "check_against_measurements": {"summary": "The valence offsets were compared with published measurements on 103 pairs, whatever face was measured, and the conduction offsets on 40, many of them derived from measured gaps. They were 0.91 and 0.93 eV off (root mean square). Half of the valence offsets were within 0.38 eV, but 19 missed by over 1 eV, and the worst by 3.9 eV. Sorted afterwards, those with a face that is said to be made neutral by a partly filled plane, or with a warning of a field, did no better than predicting no change, and those with a gap of over 6 eV were about 1.2 eV off. The work and the dipole are unchecked. About a fifth of the library was added after this comparison: most of its magnets, ordered alloys and semimetals, every crystal of over 24 atoms, and those with Pr, Nd or a noble gas.", "properties": {"valence offset": {"bar": "missed, with a mean error in a change of 0.92 eV, against a bar of 0.35 and 1.76 for predicting no change", "least_change_taken_as_resolved": "0.95 eV"}, "conduction offset": {"bar": "missed, with a mean error in a change of 0.70 eV, against a bar of 0.35 and 1.42 for predicting no change", "least_change_taken_as_resolved": "0.95 eV"}}}, "warnings": ["Nothing tests how far the two crystals would react in time, or whether this interface could be grown. Other faces, endings or oxygen contents can give very different values."], "caution": "Some of these results are doubtful; see the notes after them.", "substrate": {"formula": "Bi2OS2", "space_group": "P4/nmm", "lattice_lengths_A": [3.951, 3.951, 13.92], "face": "(001)", "cells_in_the_ending": 1, "outer_planes_before_relaxing": "S, Bi at 0.4 Å, S at 2.9 Å", "on_the_relaxed_bare_face": "each element's outermost atom lies at a depth of 0.0 Å for S, 0.3 Å for Bi and 5.4 Å for O", "hse06_gap_eV": 0.66, "r2scan_rvv10_gap_without_spin_orbit_coupling_eV": 1.16, "spin_orbit_coupling_included": true, "bare_ionisation_energy_eV": 5.43, "bare_electron_affinity_eV": 4.77}, "film": {"formula": "BaTe3", "space_group": "P-42_1m", "lattice_lengths_A": [7.971, 7.971, 4.426], "face": "(001)", "cells_in_the_ending": 1, "outer_planes_before_relaxing": "Te₂, Te at 1.7 Å, Ba₂ at 2.2 Å, Te at 2.7 Å (the cut goes through a plane of Te₄, and leaves it partly filled, with Te₂)", "on_the_relaxed_bare_face": "each element's outermost atom lies at a depth of 0.0 Å for Te and 2.1 Å for Ba", "note": "The lattice lengths are the unstrained crystal's, and the bare levels the strained film's.", "hse06_gap_eV": 1.37, "r2scan_rvv10_gap_without_spin_orbit_coupling_eV": 1.07, "spin_orbit_coupling_included": true, "bare_ionisation_energy_eV": 6.1, "bare_electron_affinity_eV": 4.73}, "fit": "1 cell of BaTe₃(001) on 4 of Bi₂OS₂(001), with [100] along [100], in 62.4 Å² and 120 atoms; the film is strained by −0.9% and −0.9% in the plane and +1.0% along its normal", "values": {"valence_offset_eV": -0.86, "conduction_offset_eV": -0.15, "work_of_separation_J_per_m2": 0.23, "shortest_distance_across_A": 3.5, "interface_dipole_eV": -0.19, "alignment": "between types I and II, as the two conduction edges are nearly level"}, "standard_errors": {}, "definitions": {"valence_offset_eV": "The film's valence edge less the substrate's.", "conduction_offset_eV": "The film's conduction edge less the substrate's.", "work_of_separation_J_per_m2": "The energy to part the interface into two relaxed slabs, with the film still strained.", "shortest_distance_across_A": "The shortest distance between an atom of the substrate and one of the film.", "interface_dipole_eV": "How far joining raises the film's levels against the substrate's, from where a common vacuum level puts them."}, "search": ["the learned potential PET-MAD, with D3's dispersion, relaxed 32 placings, and has a work of separation of 0.23 J/m² for this one", "Bi₂OS₂ ends, before relaxing and in one cell of its face, in S, Bi at 0.4 Å, S at 2.9 Å", "BaTe₃ ends, before relaxing and in one cell of its face, in Te₂, Te at 1.7 Å, Ba₂ at 2.2 Å, Te at 2.7 Å (the cut goes through a plane of Te₄, and leaves it partly filled, with Te₂)"], "other_endings": [], "bonding": "shortest distance across 3.50 Å (Te–Bi, the film's atom first); contacts within 1.17 times their covalent radii and 0.7 Å of both atoms' shortest: none", "structure": {"cell_A": [[7.902, 0.0, 0.0], [0.0, 7.902, 0.0], [0.0, 0.0, 64.0]], "symbols": "S Bi S Bi O O Bi S Bi S S Bi S Bi O O Bi S Bi S S Bi S Bi O O Bi S Bi S S Bi S Bi O O Bi S Bi S S Bi S Bi O O Bi S Bi S S Bi S Bi O O Bi S Bi S S Bi S Bi O O Bi S Bi S S Bi S Bi O O Bi S Bi S Te Te Te Ba Ba Te Te Te Te Te Te Ba Ba Te Te Te Te Te Te Ba Ba Te Te Te Te Te Te Ba Ba Te Te Te Te Te Te Ba Ba Te Te Te", "substrate_atoms": 80, "positions_from_the_learned_potential_A": [[0.0, 1.98, 7.05], [1.97, 0.0, 7.39], [1.98, 0.0, 9.88], [0.0, 1.98, 11.21], [0.0, 0.0, 12.47], [1.98, 1.98, 12.47], [1.98, 0.0, 13.72], [0.0, 1.98, 15.08], [0.0, 1.98, 17.58], [1.98, 0.0, 17.94], [0.0, 1.98, 20.92], [1.98, 0.0, 21.28], [1.98, 0.0, 23.78], [0.0, 1.98, 25.13], [0.0, 0.0, 26.39], [1.98, 1.98, 26.39], [1.98, 0.0, 27.64], [7.88, 1.96, 28.93], [7.89, 1.98, 31.45], [2.03, 0.01, 31.82], [0.0, 5.93, 7.05], [1.97, 3.95, 7.39], [1.98, 3.95, 9.88], [0.0, 5.93, 11.21], [0.0, 3.95, 12.47], [1.98, 5.93, 12.47], [1.98, 3.95, 13.72], [0.0, 5.93, 15.08], [0.0, 5.93, 17.58], [1.98, 3.95, 17.94], [0.0, 5.93, 20.92], [1.98, 3.95, 21.28], [1.98, 3.95, 23.78], [0.0, 5.93, 25.13], [0.0, 3.95, 26.39], [1.98, 5.93, 26.39], [1.98, 3.95, 27.64], [7.88, 5.95, 28.99], [7.89, 5.94, 31.48], [2.03, 3.95, 31.57], [3.95, 1.98, 7.05], [5.92, 0.0, 7.39], [5.93, 0.0, 9.88], [3.95, 1.98, 11.21], [3.95, 0.0, 12.47], [5.93, 1.98, 12.47], [5.93, 0.0, 13.72], [3.95, 1.98, 15.08], [3.95, 1.98, 17.58], [5.93, 0.0, 17.94], [3.95, 1.98, 20.92], [5.93, 0.0, 21.28], [5.93, 0.0, 23.78], [3.95, 1.98, 25.13], [3.95, 0.0, 26.39], [5.93, 1.98, 26.39], [5.93, 0.0, 27.64], [3.97, 1.95, 28.98], [3.94, 1.98, 31.47], [5.99, 0.0, 32.0], [3.95, 5.93, 7.05], [5.92, 3.95, 7.39], [5.93, 3.95, 9.88], [3.95, 5.93, 11.21], [3.95, 3.95, 12.47], [5.93, 5.93, 12.47], [5.93, 3.95, 13.72], [3.95, 5.93, 15.08], [3.95, 5.93, 17.58], [5.93, 3.95, 17.94], [3.95, 5.93, 20.92], [5.93, 3.95, 21.28], [5.93, 3.95, 23.78], [3.95, 5.93, 25.13], [3.95, 3.95, 26.39], [5.93, 5.93, 26.39], [5.93, 3.95, 27.64], [3.97, 5.94, 28.93], [3.93, 5.92, 31.45], [5.98, 3.96, 31.82], [7.64, 6.32, 56.95], [4.46, 1.61, 56.95], [6.04, 0.01, 55.31], [2.09, 0.02, 54.84], [6.05, 3.97, 54.83], [2.1, 3.97, 54.05], [3.77, 5.64, 52.55], [0.43, 2.29, 52.56], [7.69, 6.28, 52.52], [4.4, 1.66, 52.53], [6.04, 0.02, 50.93], [2.1, 0.02, 50.34], [6.05, 3.96, 50.34], [2.1, 3.96, 49.75], [3.73, 5.57, 48.13], [0.47, 2.36, 48.13], [7.65, 6.29, 48.08], [4.45, 1.65, 48.08], [6.04, 0.02, 46.46], [2.1, 0.02, 45.87], [6.05, 3.96, 45.87], [2.1, 3.96, 45.28], [3.73, 5.57, 43.66], [0.47, 2.36, 43.66], [7.65, 6.29, 43.61], [4.45, 1.65, 43.62], [6.04, 0.02, 41.99], [2.1, 0.02, 41.4], [6.05, 3.96, 41.4], [2.1, 3.96, 40.81], [3.72, 5.61, 39.2], [0.46, 2.33, 39.21], [7.7, 6.27, 39.15], [4.39, 1.68, 39.15], [6.06, 0.03, 37.62], [2.1, 0.04, 36.95], [6.06, 3.99, 36.95], [2.08, 3.97, 36.4], [3.75, 5.63, 34.9], [0.41, 2.3, 34.88]], "relaxed_positions_A": [[0.0, 1.98, 7.05], [1.97, 0.0, 7.39], [1.98, 0.0, 9.88], [0.0, 1.98, 11.21], [0.0, 0.0, 12.47], [1.98, 1.98, 12.47], [1.98, 0.0, 13.72], [0.0, 1.98, 15.08], [0.0, 1.98, 17.58], [1.98, 0.0, 17.94], [0.0, 1.98, 20.92], [1.98, 0.0, 21.28], [1.98, 0.0, 23.78], [0.0, 1.98, 25.13], [0.0, 0.0, 26.39], [1.98, 1.98, 26.39], [1.98, 0.0, 27.64], [7.88, 1.96, 28.96], [7.9, 1.98, 31.46], [2.01, -0.0, 31.84], [0.0, 5.93, 7.05], [1.97, 3.95, 7.39], [1.98, 3.95, 9.88], [0.0, 5.93, 11.21], [0.0, 3.95, 12.47], [1.98, 5.93, 12.47], [1.98, 3.95, 13.72], [0.0, 5.93, 15.08], [0.0, 5.93, 17.58], [1.98, 3.95, 17.94], [0.0, 5.93, 20.92], [1.98, 3.95, 21.28], [1.98, 3.95, 23.78], [0.0, 5.93, 25.13], [0.0, 3.95, 26.39], [1.98, 5.93, 26.39], [1.98, 3.95, 27.64], [7.88, 5.95, 29.0], [7.9, 5.93, 31.48], [2.01, 3.95, 31.59], [3.95, 1.98, 7.05], [5.92, 0.0, 7.39], [5.93, 0.0, 9.88], [3.95, 1.98, 11.21], [3.95, 0.0, 12.47], [5.93, 1.98, 12.47], [5.93, 0.0, 13.72], [3.95, 1.98, 15.08], [3.95, 1.98, 17.58], [5.93, 0.0, 17.94], [3.95, 1.98, 20.92], [5.93, 0.0, 21.28], [5.93, 0.0, 23.78], [3.95, 1.98, 25.13], [3.95, 0.0, 26.39], [5.93, 1.98, 26.39], [5.93, 0.0, 27.64], [3.98, 1.95, 29.0], [3.94, 1.98, 31.48], [5.96, 0.0, 32.01], [3.95, 5.93, 7.05], [5.92, 3.95, 7.39], [5.93, 3.95, 9.88], [3.95, 5.93, 11.21], [3.95, 3.95, 12.47], [5.93, 5.93, 12.47], [5.93, 3.95, 13.72], [3.95, 5.93, 15.08], [3.95, 5.93, 17.58], [5.93, 3.95, 17.94], [3.95, 5.93, 20.92], [5.93, 3.95, 21.28], [5.93, 3.95, 23.78], [3.95, 5.93, 25.13], [3.95, 3.95, 26.39], [5.93, 5.93, 26.39], [5.93, 3.95, 27.64], [3.97, 5.95, 28.95], [3.94, 5.93, 31.45], [5.96, 3.95, 31.84], [7.63, 6.32, 57.02], [4.46, 1.61, 57.03], [6.03, 0.01, 55.38], [2.08, 0.03, 54.92], [6.04, 3.97, 54.91], [2.09, 3.97, 54.12], [3.76, 5.64, 52.62], [0.42, 2.3, 52.63], [7.69, 6.29, 52.6], [4.4, 1.67, 52.61], [6.04, 0.02, 51.0], [2.09, 0.02, 50.42], [6.04, 3.97, 50.42], [2.09, 3.97, 49.83], [3.72, 5.57, 48.21], [0.46, 2.37, 48.21], [7.64, 6.3, 48.15], [4.44, 1.65, 48.16], [6.04, 0.02, 46.53], [2.09, 0.02, 45.95], [6.04, 3.97, 45.95], [2.09, 3.97, 45.36], [3.72, 5.57, 43.74], [0.46, 2.37, 43.74], [7.64, 6.3, 43.68], [4.44, 1.65, 43.69], [6.04, 0.02, 42.06], [2.09, 0.02, 41.48], [6.04, 3.97, 41.48], [2.09, 3.97, 40.89], [3.71, 5.59, 39.29], [0.47, 2.35, 39.29], [7.68, 6.28, 39.2], [4.4, 1.66, 39.19], [6.05, 0.02, 37.67], [2.09, 0.02, 36.94], [6.04, 3.98, 36.94], [2.08, 3.97, 36.47], [3.73, 5.62, 34.93], [0.44, 2.33, 34.93]], "largest_force_eV_per_A": 0.024}, "notes_on_the_results": {"warnings": ["BaTe₃'s bare levels, and so the dipole, are those of its partly filled plane, and may be far from a real surface's. So may the line-up, where the crystals hardly bond.", "The comparison with measurements had no search of the whole zone, and took every spin–orbit shift from r²SCAN, so it doesn't test how the edges of Bi₂OS₂ are found here."]}, "run_times": ["structure search with the learned potential PET-MAD and D3 (120 atoms): 162 s on 16 vCPUs (AMD EPYC).", "r²SCAN+rVV10 potentials and edges of a bulk crystal in our DFT code, 2 runs (8 to 10 atoms): 5 to 6 s each on 16 vCPUs (AMD EPYC).", "HSE06 band edges of a bulk crystal in our DFT code, 2 runs (8 to 10 atoms): 9 to 32 s each on 16 vCPUs (AMD EPYC, Intel Xeon).", "r²SCAN+rVV10 relaxation of a slab in our DFT code, 3 runs (40 to 120 atoms): 46 to 344 s each on 16 vCPUs (AMD EPYC).", "r²SCAN+rVV10 single point of a slab in our DFT code, 3 runs (40 to 120 atoms): 48 to 1,085 s each on 16 vCPUs (AMD EPYC, Intel Xeon).", "HSE06 band edges of Bi₂OS₂, at listed points and over the zone, in our DFT code (10 atoms): 23 s on 16 vCPUs (Intel Xeon).", "HSE06 band edges of Bi₂OS₂ over the zone, without and with spin–orbit coupling, each started from r²SCAN, in our DFT code (10 atoms): 63 s on 16 vCPUs (Intel Xeon).", "HSE06 band edges of BaTe₃, at listed points and over the zone, in our DFT code (8 atoms): 19 s on 16 vCPUs (AMD EPYC)."]}